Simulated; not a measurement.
{"material": "P6/mmm TaB₂(0001) on P-3m1 Li₂CeP₂(0001)", "family": "metals on semiconductors and insulators", "design": {"substrate": "Li2CeP2", "film": "TaB2", "fit": 1}, "method": "One abrupt interface between two stoichiometric slabs in vacuum, at 0 K, with the film strained to the substrate. Indices are on the axes of each space group's standard setting. Each crystal was relaxed beforehand in r²SCAN+rVV10 in VASP. The learned potential PET-MAD ranked its faces and endings, and with D3 chose the arrangement, and but for magnetic metals and some other magnets set the film's thinning and inner displacements and each slab's far face, which DFT holds as they are. r²SCAN+rVV10 in our DFT code (PAW, 480 eV, dipole correction) relaxed up to 6 Å on each side of the interface, and the same atoms of each slab alone, for up to three pairs of endings. The values are those of the pair with the highest work of separation less the cost of its two cuts, which is the potential's less what the bare slabs gain in DFT. Band edges are those of the unstrained bulk crystals in HSE06, plus any spin–orbit shift from r²SCAN in VASP, lined up by the atoms' potentials in each slab's middle, and followed to the interface along any field there.", "check_against_measurements": {"summary": "The barriers were compared with published measurements on 249 pairs, whatever face was measured and with a pair's two barriers related by its measured gap, and were 0.45 eV off for electrons and 0.53 for holes (root mean square), with the largest misses on wide gaps. Their differences between two substrates under one metal beat predicting none, though for electrons only narrowly without the gaps of over 5 eV, but those between two metals on one substrate didn't: they were 0.44 eV off against 0.38, though 70% of those measured at 0.2 eV or more had the right sign. The works were compared with those of 62 pairs, mostly from liquid drops on ceramics or glass and then raised by 28% (the median by which the solid metals' calculated surface energies exceed their liquids' measured surface tensions), and were 0.76 J/m² too high on average, most of all on nitrides, SiC and diamond, and their differences were worse than predicting none (1.04 against 0.54 J/m²). The dipole is unchecked. Where two metals' barriers were calculated to differ by 0.65 eV or more, the measured difference was typically a third of that, so a ranking of metals is the calculation's, and may not hold in real contacts. The 25 electron barriers that were calculated at 0.6 eV or less, with 1.5 eV or more for holes, were 0.5 eV too low on average. About a fifth of the library was added after this comparison: most of its magnets, ordered alloys and semimetals, every crystal of over 24 atoms, and those with Pr, Nd or a noble gas. Eleven electron barriers with those metals, seven of them Cr's, were then 0.77 eV off, or 0.43 without Cr on BN, which was 2.2 eV too low. Three more were stopped unfinished.", "properties": {"electron barrier": {"bar": "missed, with an error in a change of substrate of 0.63 eV, against a bar of 0.40 and 1.31 for predicting no change", "least_change_taken_as_resolved": "0.65 eV"}, "hole barrier": {"bar": "missed, with an error in a change of substrate of 0.80 eV, against a bar of 0.40 and 1.71 for predicting no change", "least_change_taken_as_resolved": "0.8 eV"}}, "failed": {"a barrier's change between two metals on one substrate": "an error of 0.44 eV, against a bar of 0.40 and 0.38 for predicting no change", "work of separation": "an error in a change of 1.04 J/m², against a bar of 0.45 and 0.54 for predicting no change"}}, "known_limit": "Against measurements of liquid metals on crystals with a gap, this method's works of separation did worse than predicting no change. They are those of ideal, clean faces, and can be many times the measured ones, above all on diamond, SiC and nitrides.", "warnings": ["Nothing tests how far the two crystals would react in time, or whether this interface could be grown. Other faces, endings or oxygen contents can give very different values."], "caution": "Some of these results are doubtful; see the notes after them.", "substrate": {"formula": "Li2CeP2", "space_group": "P-3m1", "lattice_lengths_A": [4.139, 4.139, 6.629], "face": "(0001)", "cells_in_the_ending": 1, "outer_planes_before_relaxing": "Li, P at 1.0 Å, Ce at 2.5 Å", "on_the_relaxed_bare_face": "each element's outermost atom lies at a depth of 0.0 Å for Li, 0.9 Å for P and 2.4 Å for Ce", "hse06_gap_eV": 1.44, "r2scan_rvv10_gap_without_spin_orbit_coupling_eV": 0.93, "spin_orbit_coupling_included": true, "bare_ionisation_energy_eV": 3.94, "bare_electron_affinity_eV": 2.51}, "film": {"formula": "TaB2", "space_group": "P6/mmm", "lattice_lengths_A": [3.082, 3.082, 3.31], "face": "(0001)", "cells_in_the_ending": 1, "outer_planes_before_relaxing": "Ta, B₂ at 1.7 Å", "on_the_relaxed_bare_face": "each element's outermost atom lies at a depth of 0.0 Å for Ta and 1.5 Å for B", "note": "The lattice lengths are the unstrained crystal's, and the bare levels the strained film's.", "bare_work_function_eV": 4.91}, "fit": "7 cells of TaB₂(0001) on 4 of Li₂CeP₂(0001), with [1-540] along [11-20], in 59.4 Å² and 164 atoms; the film is strained by +1.5% and +1.5% in the plane and −0.9% along its normal", "values": {"electron_barrier_eV": 0.32, "hole_barrier_eV": 1.12, "work_of_separation_J_per_m2": 2.13, "shortest_distance_across_A": 2.48, "interface_dipole_eV": 2.08}, "standard_errors": {"electron_barrier_eV": 0.2, "hole_barrier_eV": 0.2, "interface_dipole_eV": 0.2}, "definitions": {"electron_barrier_eV": "The substrate's conduction edge less the Fermi level.", "hole_barrier_eV": "The Fermi level less the substrate's valence edge.", "work_of_separation_J_per_m2": "The energy to part the interface into two relaxed slabs, with the film still strained.", "shortest_distance_across_A": "The shortest distance between an atom of the substrate and one of the film.", "interface_dipole_eV": "How far joining raises the film's levels against the substrate's, from where a common vacuum level puts them.", "standard_errors": "Rough allowances for tied endings, a field in a slab, charge in r²SCAN's bands or a semimetal's gap on the k-mesh. They aren't statistical, and leave out the method's own error."}, "search": ["the learned potential PET-MAD, with D3's dispersion, relaxed 32 placings of 2 pairs of endings, and has a work of separation of 2.57 J/m² for this one", "Li₂CeP₂ ends, before relaxing and in one cell of its face, in Li, P at 1.0 Å, Ce at 2.5 Å", "TaB₂ ends, before relaxing and in one cell of its face, in Ta, B₂ at 1.7 Å"], "other_endings": [], "bonding": "shortest distance across 2.48 Å (Ta–P, the film's atom first); contacts within 1.17 times their covalent radii and 0.7 Å of both atoms' shortest: Ta–P 20.2 per nm² at 2.48–2.75 Å, Ta–Li 20.2 per nm² at 2.54–3.04 Å", "structure": {"cell_A": [[8.278, 0.0, 0.0], [-4.139, 7.169, 0.0], [0.0, 0.0, 50.4]], "symbols": "Li P Ce P Li Li P Ce P Li Li P Ce P Li Li P Ce P Li Li P Ce P Li Li P Ce P Li Li P Ce P Li Li P Ce P Li Li P Ce P Li Li P Ce P Li Li P Ce P Li Li P Ce P Li Li P Ce P Li Li P Ce P Li Li P Ce P Li Li P Ce P Li B B Ta B B Ta B B Ta B B Ta B B Ta B B Ta B B Ta B B Ta B B Ta B B Ta B B Ta B B Ta B B Ta B B Ta B B Ta B B Ta B B Ta B B Ta B B Ta B B Ta B B Ta B B Ta B B Ta B B Ta B B Ta B B Ta B B Ta B B Ta", "substrate_atoms": 80, "positions_from_the_learned_potential_A": [[2.07, 1.2, 6.56], [0.01, 2.4, 7.42], [0.01, 0.01, 8.96], [2.07, 1.2, 10.49], [-0.0, 2.39, 11.44], [2.07, 1.19, 13.04], [-0.0, 2.39, 14.02], [0.0, 0.0, 15.56], [2.07, 1.19, 17.1], [-0.0, 2.39, 18.07], [2.07, 1.19, 19.67], [-0.0, 2.39, 20.65], [0.0, 0.0, 22.19], [2.07, 1.19, 23.73], [-0.0, 2.39, 24.7], [2.07, 1.19, 26.3], [-0.06, 2.42, 27.27], [-4.14, 7.17, 28.62], [1.57, 1.43, 30.62], [-0.53, 2.37, 30.46], [0.01, 4.79, 6.56], [-2.06, 5.98, 7.42], [-2.06, 3.59, 8.96], [0.0, 4.78, 10.49], [-2.07, 5.97, 11.44], [-0.0, 4.78, 13.04], [-2.07, 5.97, 14.02], [-2.07, 3.58, 15.56], [-0.0, 4.78, 17.1], [-2.07, 5.97, 18.07], [-0.0, 4.78, 19.67], [-2.07, 5.97, 20.65], [-2.07, 3.58, 22.19], [-0.0, 4.78, 23.73], [-2.07, 5.97, 24.7], [-0.0, 4.78, 26.3], [-2.01, 6.01, 27.27], [-2.08, 3.72, 28.75], [-0.0, 4.78, 30.59], [-1.82, 6.44, 30.46], [6.21, 1.2, 6.56], [4.14, 2.4, 7.42], [4.15, 0.01, 8.96], [6.21, 1.2, 10.49], [4.14, 2.39, 11.44], [6.21, 1.19, 13.04], [4.14, 2.39, 14.02], [4.14, -0.0, 15.56], [6.21, 1.19, 17.1], [4.14, 2.39, 18.07], [6.21, 1.19, 19.67], [4.14, 2.39, 20.65], [4.14, -0.0, 22.19], [6.21, 1.19, 23.73], [4.14, 2.39, 24.7], [6.21, 1.19, 26.3], [4.13, 2.39, 27.41], [0.12, 7.11, 28.74], [6.26, 0.65, 30.62], [4.13, 2.37, 30.49], [4.14, 4.79, 6.56], [2.07, 5.98, 7.42], [2.08, 3.59, 8.96], [4.14, 4.78, 10.49], [2.07, 5.97, 11.44], [4.14, 4.78, 13.04], [2.07, 5.97, 14.02], [2.07, 3.58, 15.56], [4.14, 4.78, 17.1], [2.07, 5.97, 18.07], [4.14, 4.78, 19.67], [2.07, 5.97, 20.65], [2.07, 3.58, 22.19], [4.14, 4.78, 23.73], [2.07, 5.97, 24.7], [4.14, 4.78, 26.3], [2.07, 5.91, 27.27], [1.95, 3.51, 28.74], [4.59, 5.11, 30.62], [2.35, 5.53, 30.45], [4.73, 0.68, 43.84], [4.14, 2.39, 43.84], [5.91, 2.05, 42.23], [4.73, 0.69, 40.61], [4.14, 2.39, 40.61], [5.91, 2.05, 38.99], [4.73, 0.69, 37.35], [4.14, 2.39, 37.35], [5.93, 2.04, 35.72], [4.74, 0.69, 34.12], [4.14, 2.39, 34.14], [5.89, 2.05, 32.62], [2.37, 2.73, 43.84], [1.77, 4.44, 43.84], [3.55, 4.1, 42.23], [2.36, 2.73, 40.61], [1.77, 4.44, 40.61], [3.55, 4.1, 38.99], [2.36, 2.73, 37.35], [1.77, 4.44, 37.35], [3.54, 4.12, 35.72], [2.36, 2.73, 34.12], [1.76, 4.46, 34.09], [3.55, 4.08, 32.62], [-2.36, 6.83, 43.84], [1.18, 1.37, 43.84], [2.96, 1.02, 42.23], [-2.37, 6.83, 40.61], [1.18, 1.37, 40.61], [2.96, 1.03, 38.99], [-2.37, 6.83, 37.35], [1.18, 1.37, 37.35], [2.94, 1.01, 35.72], [-2.38, 6.82, 34.05], [1.17, 1.35, 34.07], [2.97, 1.04, 32.63], [0.0, 4.78, 43.84], [-0.59, 6.49, 43.84], [1.18, 6.15, 42.23], [-0.0, 4.78, 40.61], [-0.59, 6.49, 40.61], [1.18, 6.15, 38.99], [-0.0, 4.78, 37.35], [-0.59, 6.49, 37.35], [1.19, 6.15, 35.71], [-0.0, 4.78, 34.11], [-0.61, 6.47, 34.09], [1.1, 6.2, 32.54], [-0.59, 1.71, 43.84], [-1.18, 3.41, 43.84], [0.59, 3.07, 42.23], [-0.59, 1.71, 40.61], [-1.18, 3.42, 40.61], [0.59, 3.08, 38.99], [-0.59, 1.71, 37.35], [-1.18, 3.42, 37.35], [0.59, 3.07, 35.71], [-0.57, 1.7, 34.05], [-1.16, 3.41, 34.09], [0.68, 3.12, 32.54], [2.96, 5.81, 43.84], [6.5, 0.34, 43.84], [4.14, 7.17, 42.23], [2.95, 5.81, 40.61], [6.5, 0.34, 40.61], [-0.0, 0.0, 38.99], [2.96, 5.81, 37.35], [6.5, 0.34, 37.35], [8.28, 0.0, 35.71], [2.95, 5.83, 34.05], [6.52, 0.34, 34.07], [-0.0, 0.0, 32.33], [5.32, 3.76, 43.84], [4.73, 5.46, 43.84], [-1.78, 5.12, 42.23], [5.32, 3.76, 40.61], [4.73, 5.46, 40.61], [-1.78, 5.12, 38.99], [5.32, 3.76, 37.35], [4.73, 5.47, 37.35], [-1.78, 5.12, 35.71], [5.32, 3.76, 34.12], [4.72, 5.48, 34.07], [-1.78, 5.03, 32.55]], "relaxed_positions_A": [[2.07, 1.2, 6.56], [0.01, 2.4, 7.42], [0.01, 0.01, 8.96], [2.07, 1.2, 10.49], [0.0, 2.39, 11.44], [2.07, 1.19, 13.04], [0.0, 2.39, 14.02], [0.0, 0.0, 15.56], [2.07, 1.19, 17.1], [0.0, 2.39, 18.07], [2.07, 1.19, 19.67], [0.0, 2.39, 20.65], [0.0, 0.0, 22.19], [2.07, 1.19, 23.73], [0.0, 2.39, 24.7], [2.07, 1.19, 26.3], [-0.05, 2.42, 27.25], [-4.14, 7.17, 28.66], [1.59, 1.43, 30.68], [-0.53, 2.35, 30.54], [0.01, 4.79, 6.56], [-2.06, 5.98, 7.42], [-2.06, 3.59, 8.96], [0.0, 4.78, 10.49], [-2.07, 5.97, 11.44], [0.0, 4.78, 13.04], [-2.07, 5.97, 14.02], [-2.07, 3.58, 15.56], [0.0, 4.78, 17.1], [-2.07, 5.97, 18.07], [0.0, 4.78, 19.67], [-2.07, 5.97, 20.65], [-2.07, 3.58, 22.19], [0.0, 4.78, 23.73], [-2.07, 5.97, 24.7], [0.0, 4.78, 26.3], [-2.02, 6.01, 27.25], [-2.07, 3.76, 28.77], [-0.0, 4.78, 30.66], [-1.84, 6.45, 30.54], [6.21, 1.2, 6.56], [4.14, 2.4, 7.42], [4.15, 0.01, 8.96], [6.21, 1.2, 10.49], [4.14, 2.39, 11.44], [6.21, 1.19, 13.04], [4.14, 2.39, 14.02], [4.14, 0.0, 15.56], [6.21, 1.19, 17.1], [4.14, 2.39, 18.07], [6.21, 1.19, 19.67], [4.14, 2.39, 20.65], [4.14, 0.0, 22.19], [6.21, 1.19, 23.73], [4.14, 2.39, 24.7], [6.21, 1.19, 26.3], [4.14, 2.39, 27.45], [0.13, 7.09, 28.78], [6.25, 0.65, 30.69], [4.14, 2.41, 30.56], [4.14, 4.79, 6.56], [2.07, 5.98, 7.42], [2.08, 3.59, 8.96], [4.14, 4.78, 10.49], [2.07, 5.97, 11.44], [4.14, 4.78, 13.04], [2.07, 5.97, 14.02], [2.07, 3.58, 15.56], [4.14, 4.78, 17.1], [2.07, 5.97, 18.07], [4.14, 4.78, 19.67], [2.07, 5.97, 20.65], [2.07, 3.58, 22.19], [4.14, 4.78, 23.73], [2.07, 5.97, 24.7], [4.14, 4.78, 26.3], [2.07, 5.92, 27.26], [1.92, 3.5, 28.76], [4.6, 5.09, 30.69], [2.37, 5.53, 30.53], [4.73, 0.68, 43.95], [4.14, 2.38, 43.95], [5.91, 2.04, 42.34], [4.73, 0.68, 40.73], [4.14, 2.39, 40.73], [5.91, 2.04, 39.1], [4.73, 0.68, 37.46], [4.14, 2.39, 37.46], [5.92, 2.05, 35.85], [4.75, 0.68, 34.21], [4.14, 2.39, 34.23], [5.91, 2.03, 32.73], [2.37, 2.73, 43.95], [1.77, 4.43, 43.95], [3.55, 4.09, 42.34], [2.36, 2.73, 40.73], [1.77, 4.43, 40.73], [3.55, 4.09, 39.1], [2.37, 2.73, 37.46], [1.77, 4.43, 37.46], [3.53, 4.1, 35.85], [2.36, 2.71, 34.21], [1.77, 4.46, 34.18], [3.57, 4.1, 32.73], [-2.36, 6.82, 43.95], [1.18, 1.36, 43.95], [2.96, 1.02, 42.34], [-2.37, 6.82, 40.73], [1.18, 1.36, 40.73], [2.96, 1.02, 39.1], [-2.37, 6.82, 37.46], [1.18, 1.36, 37.46], [2.96, 1.01, 35.85], [-2.38, 6.81, 34.14], [1.18, 1.34, 34.16], [2.95, 1.03, 32.72], [0.0, 4.77, 43.95], [-0.59, 6.48, 43.95], [1.18, 6.14, 42.34], [-0.0, 4.78, 40.73], [-0.59, 6.48, 40.73], [1.18, 6.14, 39.1], [0.0, 4.78, 37.46], [-0.59, 6.48, 37.46], [1.19, 6.15, 35.85], [0.0, 4.77, 34.22], [-0.61, 6.47, 34.18], [1.11, 6.18, 32.64], [-0.59, 1.7, 43.95], [-1.18, 3.41, 43.95], [0.59, 3.07, 42.34], [-0.59, 1.7, 40.73], [-1.18, 3.41, 40.73], [0.59, 3.07, 39.1], [-0.59, 1.7, 37.46], [-1.18, 3.41, 37.46], [0.59, 3.07, 35.84], [-0.56, 1.7, 34.14], [-1.16, 3.4, 34.17], [0.67, 3.13, 32.64], [2.96, 5.8, 43.95], [6.51, 0.33, 43.95], [4.14, 7.16, 42.34], [2.96, 5.8, 40.73], [6.5, 0.34, 40.73], [0.0, -0.0, 39.1], [2.96, 5.8, 37.46], [6.5, 0.34, 37.46], [8.28, -0.01, 35.84], [2.95, 5.82, 34.14], [6.53, 0.35, 34.17], [0.01, 0.0, 32.36], [5.32, 3.75, 43.95], [4.73, 5.46, 43.95], [-1.77, 5.11, 42.34], [5.32, 3.75, 40.73], [4.73, 5.46, 40.73], [-1.77, 5.12, 39.1], [5.32, 3.75, 37.46], [4.73, 5.46, 37.46], [-1.78, 5.12, 35.84], [5.32, 3.76, 34.21], [4.71, 5.48, 34.17], [-1.78, 5.02, 32.64]], "largest_force_eV_per_A": 0.05}, "notes_on_the_results": {"warnings": ["The Fermi level has reached r²SCAN's own conduction band, whose carriers hold it back, so the barriers are less sure. The edges are read just behind the relaxed atoms."]}, "run_times": ["structure search with the learned potential PET-MAD and D3 (164 atoms): 257 s on 16 vCPUs (AMD EPYC).", "r²SCAN+rVV10 potentials and edges of a bulk crystal in our DFT code (5 atoms): 5 s on 16 vCPUs (AMD EPYC).", "HSE06 band edges of a bulk crystal in our DFT code (5 atoms): 21 s on 16 vCPUs (Intel Xeon).", "r²SCAN+rVV10 relaxation of a slab in our DFT code, 2 runs (80 to 164 atoms): 203 to 4,238 s each on 16 vCPUs (AMD EPYC, Intel Xeon).", "r²SCAN+rVV10 single point of a slab in our DFT code (164 atoms): 3,069 s on 60 vCPUs (Intel Xeon).", "r²SCAN+rVV10 single point of a slab in our DFT code (80 atoms): 1,736 s on 16 vCPUs (Intel Xeon).", "r²SCAN+rVV10 relaxation of a slab in our DFT code (84 atoms): 92 s on 16 vCPUs (Intel Xeon).", "r²SCAN+rVV10 single point of a slab in our DFT code (84 atoms): 114 s on 16 vCPUs (Intel Xeon)."]}